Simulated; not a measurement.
{"series": "Adsorption of the compounds MH3 on bare CoSi₂(111), ending in a Si–Co–Si trilayer", "what_changes": "the central atom M", "about": "These values are gathered from the members' own records, and the series may have further members that aren't given here. A pair of members is compared in the methods that have both. The methods disagree on it if two put it in opposite orders, each by more than any stated margin, and it's otherwise too close to tell if one is within that margin. Signs are counted likewise. A percentage is null where the mean size is within the margin. Agreement between methods doesn't show that they're right.", "quantities": [{"quantity": "adsorption energy, in eV", "methods_and_checks": ["Plane-wave PAW DFT, with one adsorbate in a periodic slab's cell. A learned potential proposed the poses, r²SCAN+rVV10 relaxed the best, and the other functionals took its lowest structure, which they relaxed again on metals and left as it was elsewhere, so another form may be lower in them. Each value is for the lowest structure found in which the adsorbate stays whole, counted from the clean slab and the free adsorbate, and is negative for binding. A member that reacted in every start, or in effect in its lowest structure, is missing. Reactions weren't searched for and no barrier was calculated, so a member with no remark on a lower product may be only metastable too. Members can also differ in their cell, as each one's coverage shows, and unlike surfaces in their slab's thickness and in how fully they're ended."], "members": [{"member": "BH3", "note": "0.9 per nm²; H bonded to the surface's Co at 1.58 Å; counted from the monomer, though its vapour can be largely dimers; its class is unchecked against measurements", "r²SCAN+rVV10": -1.67, "rev-vdW-DF2": -1.49, "vdW-DF2": -0.76, "RPBE": -1.1}, {"member": "PH3", "note": "0.9 per nm²; P bonded to the surface's Co at 2.15 Å; its class is unchecked against measurements", "r²SCAN+rVV10": -1.75, "rev-vdW-DF2": -1.46, "vdW-DF2": -0.73, "RPBE": -0.96}, {"member": "AsH3", "note": "0.9 per nm²; As bonded to the surface's Co at 2.29 Å; its class is unchecked against measurements", "r²SCAN+rVV10": -1.28, "rev-vdW-DF2": -1.0, "vdW-DF2": -0.32, "RPBE": -0.52}], "agreement": {"margin": 0.05, "all methods": {"on_each_member's_sign": {"agree": 3, "disagree": 0}, "on_each_pair's_order": {"agree": 2, "disagree": 1}}, "rev-vdW-DF2 against r²SCAN+rVV10": {"on_each_member's_sign": {"agree": 3, "disagree": 0}, "on_each_pair's_order": {"agree": 2, "disagree": 0, "too_close_to_tell": 1}, "mean_difference": 0.25, "mean_absolute_difference_as_percent_of_the_mean_size": 16.0, "mean_absolute_difference_in_changes_between_members_as_percent_of_their_mean_size": 23.4}, "vdW-DF2 against r²SCAN+rVV10": {"on_each_member's_sign": {"agree": 3, "disagree": 0}, "on_each_pair's_order": {"agree": 2, "disagree": 0, "too_close_to_tell": 1}, "mean_difference": 0.963, "mean_absolute_difference_as_percent_of_the_mean_size": 61.5, "mean_absolute_difference_in_changes_between_members_as_percent_of_their_mean_size": 23.4}, "RPBE against r²SCAN+rVV10": {"on_each_member's_sign": {"agree": 3, "disagree": 0}, "on_each_pair's_order": {"agree": 2, "disagree": 1}, "mean_difference": 0.707, "mean_absolute_difference_as_percent_of_the_mean_size": 45.1, "mean_absolute_difference_in_changes_between_members_as_percent_of_their_mean_size": 46.8}}}]}